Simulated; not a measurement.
{"material": "P4₁2₁2 SiO₂(001) on Fm-3m MgS(100)", "family": "junctions of semiconductors and insulators", "design": {"substrate": "MgS", "film": "SiO2 P4_12_12", "fit": 1}, "method": "One abrupt interface between two stoichiometric slabs in vacuum, at 0 K, with the film strained to the substrate. Indices are on the axes of each space group's standard setting. Each crystal was relaxed beforehand in r²SCAN+rVV10 in VASP. The learned potential PET-MAD ranked its faces and endings, and with D3 chose the arrangement, and but for magnetic metals and some other magnets set the film's thinning and inner displacements and each slab's far face, which DFT holds as they are. r²SCAN+rVV10 in our DFT code (PAW, 480 eV, dipole correction) relaxed up to 6 Å on each side of the interface, and the same atoms of each slab alone, for up to three pairs of endings. The values are those of the pair with the highest work of separation less the cost of its two cuts, which is the potential's less what the bare slabs gain in DFT. Band edges are those of the unstrained bulk crystals in HSE06, plus any spin–orbit shift from r²SCAN in VASP, lined up by the atoms' potentials in each slab's middle, and followed to the interface along any field there.", "check_against_measurements": {"summary": "The valence offsets were compared with published measurements on 103 pairs, whatever face was measured, and the conduction offsets on 40, many of them derived from measured gaps. They were 0.91 and 0.93 eV off (root mean square). Half of the valence offsets were within 0.38 eV, but 19 missed by over 1 eV, and the worst by 3.9 eV. Sorted afterwards, those with a face that is said to be made neutral by a partly filled plane, or with a warning of a field, did no better than predicting no change, and those with a gap of over 6 eV were about 1.2 eV off. The work and the dipole are unchecked. About a fifth of the library was added after this comparison: most of its magnets, ordered alloys and semimetals, every crystal of over 24 atoms, and those with Pr, Nd or a noble gas.", "properties": {"valence offset": {"bar": "missed, with a mean error in a change of 0.92 eV, against a bar of 0.35 and 1.76 for predicting no change", "least_change_taken_as_resolved": "0.95 eV"}, "conduction offset": {"bar": "missed, with a mean error in a change of 0.70 eV, against a bar of 0.35 and 1.42 for predicting no change", "least_change_taken_as_resolved": "0.95 eV"}}}, "known_limit": "Our DFT code often warns that a k-mesh, which is shifted off Γ, lacks the crystal's symmetry. For 107 bulk crystals with that warning, the HSE06 gaps were within 0.1 eV of VASP's. Its effect on the slabs is untested.", "warnings": ["Nothing tests how far the two crystals would react in time, or whether this interface could be grown. Other faces, endings or oxygen contents can give very different values."], "substrate": {"formula": "MgS", "space_group": "Fm-3m", "lattice_lengths_A": [5.18, 5.18, 5.18], "face": "(100)", "cells_in_the_ending": 1, "outer_planes_before_relaxing": "MgS, MgS at 2.6 Å", "on_the_relaxed_bare_face": "each element's outermost atom lies at a depth of 0.0 Å for S and 0.2 Å for Mg", "hse06_gap_eV": 3.83, "r2scan_rvv10_gap_without_spin_orbit_coupling_eV": 3.46, "spin_orbit_coupling_included": false, "bare_ionisation_energy_eV": 5.99, "bare_electron_affinity_eV": 2.16}, "film": {"formula": "SiO2", "space_group": "P4_12_12", "lattice_lengths_A": [4.954, 4.954, 6.855], "face": "(001)", "cells_in_the_ending": 1, "outer_planes_before_relaxing": "O, Si at 0.4 Å, O at 0.9 Å, O at 1.7 Å", "on_the_relaxed_bare_face": "each element's outermost atom lies at a depth of 0.0 Å for O and 0.6 Å for Si", "note": "The lattice lengths are the unstrained crystal's, and the bare levels the strained film's.", "hse06_gap_eV": 7.56, "r2scan_rvv10_gap_without_spin_orbit_coupling_eV": 6.27, "spin_orbit_coupling_included": false, "bare_ionisation_energy_eV": 10.45, "bare_electron_affinity_eV": 2.89}, "fit": "1 cell of SiO₂(001) on 2 of MgS(100), with [010] along [001], in 26.8 Å² and 61 atoms; the film is strained by +4.6% and +4.6% in the plane and −1.9% along its normal", "values": {"valence_offset_eV": -2.68, "conduction_offset_eV": 1.04, "work_of_separation_J_per_m2": 1.74, "shortest_distance_across_A": 1.96, "interface_dipole_eV": 1.77, "alignment": "straddling (type I), with the lower conduction edge in MgS and the higher valence edge in MgS"}, "standard_errors": {"valence_offset_eV": 0.01, "conduction_offset_eV": 0.01, "interface_dipole_eV": 0.09}, "definitions": {"valence_offset_eV": "The film's valence edge less the substrate's.", "conduction_offset_eV": "The film's conduction edge less the substrate's.", "work_of_separation_J_per_m2": "The energy to part the interface into two relaxed slabs, with the film still strained.", "shortest_distance_across_A": "The shortest distance between an atom of the substrate and one of the film.", "interface_dipole_eV": "How far joining raises the film's levels against the substrate's, from where a common vacuum level puts them.", "standard_errors": "Rough allowances for tied endings, a field in a slab, charge in r²SCAN's bands or a semimetal's gap on the k-mesh. They aren't statistical, and leave out the method's own error."}, "search": ["the learned potential PET-MAD, with D3's dispersion, relaxed 32 placings of 2 pairs of endings, and has a work of separation of 1.75 J/m² for this one", "MgS ends, before relaxing and in one cell of its face, in MgS, MgS at 2.6 Å", "SiO₂ ends, before relaxing and in one cell of its face, in O, Si at 0.4 Å, O at 0.9 Å, O at 1.7 Å", "SiO₂ is chiral, and the search may have laid it in either hand"], "other_endings": ["in the same DFT with SiO₂ ending in O, Si at 1.3 Å, O at 1.7 Å, O at 2.5 Å, which ranks 0.03 J/m² behind: valence offset −2.70 eV, conduction offset +1.02 eV, dipole +1.96 eV and work of separation 1.74 J/m², with a bare ionisation energy of 10.66 eV for SiO₂ and O–Mg nearest across (its joined cell's furthest atom, of O, moved 1.88 Å; less sure, for a rearranged joined cell and a rearranged bare slab)", "another pair of endings ties with the first, in this ranking or in the potential's alone, so its values could have come first"], "bonding": "shortest distance across 1.96 Å (O–Mg, the film's atom first); contacts within 1.17 times their covalent radii and 0.7 Å of both atoms' shortest: O–Mg 7.5 per nm² at 1.96–2.27 Å, Si–S 3.7 per nm² at 2.19 Å", "structure": {"cell_A": [[3.663, 3.663, 0.0], [-3.663, 3.663, 0.0], [0.0, 0.0, 48.0]], "symbols": "Mg S Mg S Mg S Mg S Mg S Mg S Mg S Mg S Mg S Mg S Mg S Mg S Mg S Mg S O Si O O Si O O Si O O Si O O Si O O Si O O Si O O Si O O Si O O Si O O Si O", "substrate_atoms": 28, "positions_from_the_learned_potential_A": [[3.66, 3.66, 6.78], [-1.83, 5.49, 6.59], [-1.83, 5.49, 9.21], [-0.0, 3.66, 9.29], [0.0, 0.0, 11.85], [1.83, 1.83, 11.85], [1.83, 1.83, 14.44], [-0.0, 3.66, 14.44], [0.0, 0.0, 17.03], [1.83, 1.83, 17.03], [-1.83, 5.49, 19.68], [3.66, 3.66, 19.63], [3.58, 3.66, 22.24], [-1.85, 5.47, 22.15], [-0.0, 3.66, 6.78], [1.83, 5.49, 6.59], [1.83, 5.49, 9.21], [-0.0, 7.32, 9.29], [0.0, 3.66, 11.85], [-1.83, 1.83, 11.85], [1.83, 5.49, 14.44], [3.66, 3.66, 14.44], [0.0, 3.66, 17.03], [1.83, 5.49, 17.03], [-1.81, 1.84, 19.55], [0.01, 3.67, 19.62], [0.0, 3.7, 22.32], [1.73, 5.5, 22.24], [0.38, 3.25, 41.41], [1.13, 2.18, 40.64], [0.62, 0.69, 40.37], [-1.14, 6.04, 39.88], [0.0, 7.01, 39.26], [1.16, 6.04, 38.69], [3.02, 4.24, 38.08], [-1.56, 1.78, 37.53], [-0.57, 2.97, 37.03], [1.19, 4.86, 36.33], [-0.02, 3.91, 35.84], [-1.23, 4.87, 35.35], [0.53, 2.97, 34.65], [1.48, 1.76, 34.16], [0.53, 0.54, 33.66], [-1.24, 5.97, 32.97], [-0.02, 6.92, 32.48], [1.19, 5.96, 31.98], [3.09, 4.2, 31.28], [-1.53, 1.75, 30.79], [-0.57, 2.96, 30.3], [1.19, 4.86, 29.6], [-0.02, 3.91, 29.11], [-1.22, 4.86, 28.59], [0.54, 2.96, 27.93], [1.54, 1.82, 27.4], [-3.03, 4.29, 26.78], [-1.17, 6.1, 26.26], [0.07, 6.92, 25.69], [1.2, 5.87, 25.23], [-0.46, 0.51, 24.41], [-1.16, 2.03, 24.28], [-0.2, 3.25, 24.21]], "relaxed_positions_A": [[3.66, 3.66, 6.78], [-1.83, 5.49, 6.59], [-1.83, 5.49, 9.21], [-0.0, 3.66, 9.29], [0.0, 0.0, 11.85], [1.83, 1.83, 11.85], [1.83, 1.83, 14.44], [0.0, 3.66, 14.44], [0.0, 0.0, 17.03], [1.83, 1.83, 17.03], [-1.83, 5.49, 19.69], [3.66, 3.66, 19.64], [3.58, 3.67, 22.25], [-1.85, 5.47, 22.18], [-0.0, 3.66, 6.78], [1.83, 5.49, 6.59], [1.83, 5.49, 9.21], [-0.0, 7.32, 9.29], [0.0, 3.66, 11.85], [-1.83, 1.83, 11.85], [1.83, 5.49, 14.44], [3.66, 3.66, 14.44], [0.0, 3.66, 17.03], [1.83, 5.49, 17.03], [-1.81, 1.84, 19.53], [0.01, 3.67, 19.64], [0.0, 3.7, 22.36], [1.72, 5.5, 22.27], [0.37, 3.25, 41.42], [1.13, 2.19, 40.65], [0.61, 0.69, 40.38], [-1.14, 6.05, 39.89], [0.0, 7.01, 39.27], [1.16, 6.05, 38.7], [3.01, 4.24, 38.09], [-1.57, 1.79, 37.54], [-0.58, 2.97, 37.04], [1.19, 4.87, 36.34], [-0.03, 3.92, 35.85], [-1.24, 4.87, 35.36], [0.52, 2.97, 34.66], [1.47, 1.76, 34.17], [0.52, 0.55, 33.67], [-1.24, 5.98, 32.98], [-0.03, 6.92, 32.49], [1.18, 5.97, 32.0], [3.08, 4.2, 31.29], [-1.53, 1.76, 30.8], [-0.58, 2.97, 30.31], [1.19, 4.87, 29.61], [-0.03, 3.92, 29.12], [-1.23, 4.87, 28.61], [0.53, 2.97, 27.95], [1.53, 1.81, 27.42], [-3.05, 4.29, 26.82], [-1.18, 6.09, 26.28], [0.06, 6.92, 25.72], [1.21, 5.87, 25.27], [-0.46, 0.51, 24.44], [-1.16, 2.03, 24.31], [-0.19, 3.24, 24.25]], "largest_force_eV_per_A": 0.053}, "run_times": ["structure search with the learned potential PET-MAD and D3 (61 atoms): 212 s on 16 vCPUs (AMD EPYC).", "r²SCAN+rVV10 potentials and edges of a bulk crystal in our DFT code, 2 runs (2 to 12 atoms): 3 to 4 s each on 16 vCPUs (AMD EPYC).", "HSE06 band edges of a bulk crystal in our DFT code, 2 runs (2 to 12 atoms): 4 to 8 s each on 16 vCPUs (AMD EPYC).", "r²SCAN+rVV10 relaxation of a slab in our DFT code, 5 runs (28 to 61 atoms): 18 to 79 s each on 16 vCPUs (AMD EPYC).", "r²SCAN+rVV10 single point of a slab in our DFT code, 5 runs (28 to 61 atoms): 8 to 134 s each on 16 vCPUs (AMD EPYC, Intel Xeon)."]}